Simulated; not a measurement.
{"series": "Adsorption of the methylaluminium chlorides on TiN(111), with a full layer of O in the places of the next N, and H on one O in three", "what_changes": "the number of Cl", "about": "These values are gathered from the members' own records, and the series may have further members that aren't given here. A pair of members is compared in the methods that have both. The methods disagree on it if two put it in opposite orders, each by more than any stated margin, and it's otherwise too close to tell if one is within that margin. Signs are counted likewise. A percentage is null where the mean size is within the margin. Agreement between methods doesn't show that they're right.", "quantities": [{"quantity": "adsorption energy, in eV", "methods_and_checks": ["Plane-wave PAW DFT, with one adsorbate in a periodic slab's cell. A learned potential proposed the poses, r²SCAN+rVV10 relaxed the best, and the other functionals took its lowest structure, which they relaxed again on metals and left as it was elsewhere, so another form may be lower in them. Each value is for the lowest structure found in which the adsorbate stays whole, counted from the clean slab and the free adsorbate, and is negative for binding. A member that reacted in every start, or in effect in its lowest structure, is missing. Reactions weren't searched for and no barrier was calculated, so a member with no remark on a lower product may be only metastable too. Members can also differ in their cell, as each one's coverage shows, and unlike surfaces in their slab's thickness and in how fully they're ended."], "members": [{"member": "AlMe3", "note": "1.1 per nm²; Al bonded to the surface's O at 1.91 Å; counted from the monomer, though its vapour can be largely dimers; its class is unchecked against measurements", "r²SCAN+rVV10": -1.7, "rev-vdW-DF2": -1.46, "vdW-DF2": -1.22}, {"member": "AlMe2Cl", "note": "1.1 per nm²; Al bonded to the surface's O at 1.87 Å, hydrogen-bonded; counted from the monomer, though its vapour can be largely dimers; its class is unchecked against measurements", "r²SCAN+rVV10": -1.97, "rev-vdW-DF2": -1.74, "vdW-DF2": -1.49}, {"member": "AlCl3", "note": "1.1 per nm²; Al bonded to the surface's O at 1.81 Å, hydrogen-bonded; counted from the monomer, though its vapour can be largely dimers; its class is unchecked against measurements", "r²SCAN+rVV10": -2.54, "rev-vdW-DF2": -2.32, "vdW-DF2": -2.06}], "agreement": {"margin": 0.05, "all methods": {"on_each_member's_sign": {"agree": 3, "disagree": 0}, "on_each_pair's_order": {"agree": 3, "disagree": 0}}, "rev-vdW-DF2 against r²SCAN+rVV10": {"on_each_member's_sign": {"agree": 3, "disagree": 0}, "on_each_pair's_order": {"agree": 3, "disagree": 0}, "mean_difference": 0.23, "mean_absolute_difference_as_percent_of_the_mean_size": 11.1, "mean_absolute_difference_in_changes_between_members_as_percent_of_their_mean_size": 2.4}, "vdW-DF2 against r²SCAN+rVV10": {"on_each_member's_sign": {"agree": 3, "disagree": 0}, "on_each_pair's_order": {"agree": 3, "disagree": 0}, "mean_difference": 0.48, "mean_absolute_difference_as_percent_of_the_mean_size": 23.2, "mean_absolute_difference_in_changes_between_members_as_percent_of_their_mean_size": 0.0}}}]}